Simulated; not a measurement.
{"material": "Fm-3m SrS(100) on F-43m SiGe(110)", "family": "junctions of semiconductors and insulators", "design": {"substrate": "SiGe", "film": "SrS", "fit": 1}, "method": "One abrupt interface between two stoichiometric slabs in vacuum, at 0 K, with the film strained to the substrate. Indices are on the axes of each space group's standard setting. Each crystal was relaxed beforehand in r²SCAN+rVV10 in VASP. The learned potential PET-MAD ranked its faces and endings, and with D3 chose the arrangement, and but for magnetic metals and some other magnets set the film's thinning and inner displacements and each slab's far face, which DFT holds as they are. r²SCAN+rVV10 in our DFT code (PAW, 480 eV, dipole correction) relaxed up to 6 Å on each side of the interface, and the same atoms of each slab alone, for up to three pairs of endings. The values are those of the pair with the highest work of separation less the cost of its two cuts, which is the potential's less what the bare slabs gain in DFT. Band edges are those of the unstrained bulk crystals in HSE06, plus any spin–orbit shift from r²SCAN in VASP, lined up by the atoms' potentials in each slab's middle, and followed to the interface along any field there.", "check_against_measurements": {"summary": "The valence offsets were compared with published measurements on 103 pairs, whatever face was measured, and the conduction offsets on 40, many of them derived from measured gaps. They were 0.91 and 0.93 eV off (root mean square). Half of the valence offsets were within 0.38 eV, but 19 missed by over 1 eV, and the worst by 3.9 eV. Sorted afterwards, those with a face that is said to be made neutral by a partly filled plane, or with a warning of a field, did no better than predicting no change, and those with a gap of over 6 eV were about 1.2 eV off. The work and the dipole are unchecked. About a fifth of the library was added after this comparison: most of its magnets, ordered alloys and semimetals, every crystal of over 24 atoms, and those with Pr, Nd or a noble gas.", "properties": {"valence offset": {"bar": "missed, with a mean error in a change of 0.92 eV, against a bar of 0.35 and 1.76 for predicting no change", "least_change_taken_as_resolved": "0.95 eV"}, "conduction offset": {"bar": "missed, with a mean error in a change of 0.70 eV, against a bar of 0.35 and 1.42 for predicting no change", "least_change_taken_as_resolved": "0.95 eV"}}}, "known_limit": "Our DFT code often warns that a k-mesh, which is shifted off Γ, lacks the crystal's symmetry. For 107 bulk crystals with that warning, the HSE06 gaps were within 0.1 eV of VASP's. Its effect on the slabs is untested.", "warnings": ["Nothing tests how far the two crystals would react in time, or whether this interface could be grown. Other faces, endings or oxygen contents can give very different values."], "caution": "Some of these results are doubtful; see the notes after them.", "substrate": {"formula": "SiGe", "space_group": "F-43m", "lattice_lengths_A": [5.53, 5.53, 5.53], "face": "(110)", "cells_in_the_ending": 1, "outer_planes_before_relaxing": "SiGe, SiGe at 2.0 Å", "on_the_relaxed_bare_face": "each element's outermost atom lies at a depth of 0.0 Å for Ge and 0.8 Å for Si", "hse06_gap_eV": 1.01, "r2scan_rvv10_gap_without_spin_orbit_coupling_eV": 0.72, "spin_orbit_coupling_included": true, "bare_ionisation_energy_eV": 5.14, "bare_electron_affinity_eV": 4.13}, "film": {"formula": "SrS", "space_group": "Fm-3m", "lattice_lengths_A": [6.025, 6.025, 6.025], "face": "(100)", "cells_in_the_ending": 1, "outer_planes_before_relaxing": "SrS, SrS at 3.0 Å", "on_the_relaxed_bare_face": "each element's outermost atom lies at a depth of 0.0 Å for S and 0.0 Å for Sr", "note": "The lattice lengths are the unstrained crystal's, and the bare levels the strained film's.", "hse06_gap_eV": 3.42, "r2scan_rvv10_gap_without_spin_orbit_coupling_eV": 2.86, "spin_orbit_coupling_included": true, "bare_ionisation_energy_eV": 5.11, "bare_electron_affinity_eV": 1.69}, "fit": "6 cells of SrS(100) on 5 of SiGe(110), with [01-3] along [1-11], in 108.1 Å² and 202 atoms; the film is strained by +2.6% and −3.2% in the plane and +0.4% along its normal", "values": {"valence_offset_eV": -2.4, "conduction_offset_eV": 0.0, "work_of_separation_J_per_m2": 0.51, "shortest_distance_across_A": 2.29, "interface_dipole_eV": -2.43, "alignment": "between types I and II, as the two conduction edges are nearly level"}, "standard_errors": {}, "definitions": {"valence_offset_eV": "The film's valence edge less the substrate's.", "conduction_offset_eV": "The film's conduction edge less the substrate's.", "work_of_separation_J_per_m2": "The energy to part the interface into two relaxed slabs, with the film still strained.", "shortest_distance_across_A": "The shortest distance between an atom of the substrate and one of the film.", "interface_dipole_eV": "How far joining raises the film's levels against the substrate's, from where a common vacuum level puts them."}, "search": ["the learned potential PET-MAD, with D3's dispersion, relaxed 32 placings, and has a work of separation of 0.52 J/m² for this one", "SiGe ends, before relaxing and in one cell of its face, in SiGe, SiGe at 2.0 Å", "SrS ends, before relaxing and in one cell of its face, in SrS, SrS at 3.0 Å", "the far face of SiGe, away from the interface, is capped with hydrogen, which the count of atoms includes"], "other_endings": [], "bonding": "shortest distance across 2.29 Å (S–Si, the film's atom first); contacts within 1.17 times their covalent radii and 0.7 Å of both atoms' shortest: S–Si 1.8 per nm² at 2.29–2.39 Å, S–Ge 0.9 per nm² at 2.52 Å, Sr–Ge 4.6 per nm² at 2.96–3.59 Å, Sr–Si 1.8 per nm² at 3.04–3.45 Å", "structure": {"cell_A": [[-7.821, 5.53, 0.0], [-3.911, -11.061, 0.0], [0.0, 0.0, 53.76]], "symbols": "Ge Si Ge Si Ge Si Ge Si Ge Si Ge Si Ge Si Ge Si Ge Si Ge Si Ge Si Ge Si H H Ge Si Ge Si Ge Si Ge Si Ge Si Ge Si Ge Si Ge Si Ge Si Ge Si Ge Si Ge Si H H Ge Si Ge Si Ge Si Ge Si Ge Si Ge Si Ge Si Ge Si Ge Si Ge Si Ge Si Ge Si H H Ge Si Ge Si Ge Si Ge Si Ge Si Ge Si Ge Si Ge Si Ge Si Ge Si Ge Si Ge Si H H Ge Si Ge Si Ge Si Ge Si Ge Si Ge Si Ge Si Ge Si Ge Si Ge Si Ge Si Ge Si H H Sr S Sr S Sr S Sr S Sr S Sr S Sr S Sr S Sr S Sr S Sr S Sr S Sr S Sr S Sr S Sr S Sr S Sr S Sr S Sr S Sr S Sr S Sr S Sr S Sr S Sr S Sr S Sr S Sr S Sr S Sr S Sr S Sr S Sr S Sr S Sr S", "substrate_atoms": 130, "positions_from_the_learned_potential_A": [[-5.86, -2.78, 7.77], [-3.9, -4.13, 7.75], [-7.81, -5.53, 9.69], [-5.86, -1.38, 9.69], [-5.86, -2.76, 11.64], [-7.82, -4.15, 11.64], [-7.82, -5.53, 13.59], [-5.87, -1.38, 13.59], [-5.87, -2.77, 15.55], [-7.82, -4.15, 15.55], [-7.82, -0.0, 17.51], [-5.87, -1.38, 17.51], [-5.87, -2.77, 19.46], [-7.82, -4.15, 19.46], [-7.82, -5.53, 21.42], [-5.87, -1.38, 21.42], [-5.87, -2.77, 23.37], [-7.82, -4.15, 23.37], [-7.82, -5.5, 25.38], [-5.88, -1.39, 25.31], [-5.88, -2.79, 27.26], [-7.84, -4.16, 27.43], [-7.88, -5.76, 29.31], [-5.89, -1.04, 28.82], [-5.86, -1.89, 6.51], [-3.9, -5.01, 6.54], [-5.86, 2.75, 7.77], [-3.9, 1.4, 7.75], [-7.81, 0.0, 9.69], [-9.77, -6.91, 9.69], [-5.86, 2.77, 11.64], [-7.82, 1.38, 11.64], [-7.82, -0.0, 13.59], [-5.87, 4.15, 13.59], [-5.87, 2.77, 15.55], [-7.82, 1.38, 15.55], [-7.82, 5.53, 17.51], [-5.87, 4.15, 17.51], [-5.87, 2.77, 19.46], [-7.82, 1.38, 19.46], [-7.82, -0.0, 21.42], [-5.87, 4.15, 21.42], [-5.87, 2.77, 23.37], [-7.82, 1.38, 23.37], [-7.84, -0.02, 25.31], [-9.78, -6.88, 25.29], [-5.84, 2.82, 27.22], [-7.77, 1.39, 27.22], [-7.76, 0.31, 29.34], [-6.0, 3.91, 29.32], [-5.86, 3.64, 6.51], [-3.9, 0.52, 6.54], [-1.95, -2.78, 7.77], [-7.81, 1.4, 7.75], [-3.9, -5.53, 9.69], [-1.95, -1.38, 9.69], [-1.95, -2.76, 11.64], [-3.91, -4.15, 11.64], [-3.91, -5.53, 13.59], [-1.96, -1.38, 13.59], [-1.96, -2.77, 15.55], [-3.91, -4.15, 15.55], [-3.91, -0.0, 17.51], [-1.96, -1.38, 17.51], [-1.96, -2.77, 19.46], [-3.91, -4.15, 19.46], [-3.91, -5.53, 21.42], [-1.96, -1.38, 21.42], [-1.96, -2.77, 23.37], [-3.91, -4.15, 23.37], [-3.9, -5.57, 25.31], [-1.96, -1.37, 25.31], [-1.96, -2.84, 27.22], [-3.95, -4.2, 27.26], [-4.0, -5.33, 29.33], [-1.98, -1.05, 28.73], [-1.95, -1.89, 6.51], [-7.81, 0.52, 6.54], [-5.86, -8.31, 7.77], [-3.9, -9.66, 7.75], [-3.9, 0.0, 9.69], [-5.86, -6.91, 9.69], [-5.86, -8.29, 11.64], [-3.91, 1.38, 11.64], [-3.91, -0.0, 13.59], [-5.87, -6.91, 13.59], [-5.87, -8.3, 15.55], [-3.91, 1.38, 15.55], [-7.82, -5.53, 17.51], [-5.87, -6.91, 17.51], [-5.87, -8.3, 19.46], [-3.91, 1.38, 19.46], [-3.91, -0.0, 21.42], [-5.87, -6.91, 21.42], [-5.87, -8.3, 23.37], [-3.91, 1.38, 23.37], [-3.92, -0.01, 25.31], [-5.88, -6.92, 25.37], [-5.86, -8.34, 27.32], [-3.93, 1.38, 27.26], [-3.94, 0.18, 29.33], [-5.78, -7.01, 29.34], [-5.86, -7.42, 6.51], [-3.9, -10.54, 6.54], [-9.77, -2.78, 7.77], [-7.81, -4.13, 7.75], [-11.72, -5.53, 9.69], [-9.77, -1.38, 9.69], [-9.77, -2.76, 11.64], [-3.91, -9.68, 11.64], [0.0, 0.0, 13.59], [-9.78, -1.38, 13.59], [-9.78, -2.77, 15.55], [-3.91, -9.68, 15.55], [-3.91, -5.53, 17.51], [-9.78, -1.38, 17.51], [-9.78, -2.77, 19.46], [-3.91, -9.68, 19.46], [0.0, 0.0, 21.42], [-9.78, -1.38, 21.42], [-9.78, -2.77, 23.37], [-3.91, -9.68, 23.37], [-3.91, -11.03, 25.33], [-9.77, -1.45, 25.43], [-9.79, -2.75, 27.54], [-3.91, -9.72, 27.33], [-11.72, -5.51, 29.32], [-9.77, -1.03, 29.41], [-9.77, -1.89, 6.51], [-7.81, -5.01, 6.54], [-5.73, 0.82, 47.2], [-8.67, -7.48, 47.25], [-2.8, -0.1, 44.26], [-5.74, 0.82, 44.24], [-5.74, 0.82, 41.23], [-2.81, -0.1, 41.23], [-2.81, -0.1, 38.21], [-5.74, 0.82, 38.21], [-5.75, 0.8, 35.24], [-2.78, -0.04, 35.22], [-2.76, -0.09, 32.17], [-5.71, 0.79, 32.44], [-7.69, -4.71, 47.2], [-6.71, -1.95, 47.25], [-4.75, -5.63, 44.26], [-7.69, -4.71, 44.24], [-7.69, -4.71, 41.23], [-4.76, -5.63, 41.23], [-4.76, -5.63, 38.21], [-7.69, -4.71, 38.21], [-7.73, -4.71, 35.19], [-4.78, -5.64, 35.16], [-4.71, -5.47, 32.2], [-7.73, -4.75, 31.56], [-9.64, -1.03, 47.2], [-8.67, 1.74, 47.25], [-6.71, -1.95, 44.26], [-9.65, -1.02, 44.24], [-9.65, -1.03, 41.23], [-6.72, -1.95, 41.23], [-6.72, -1.95, 38.21], [-9.65, -1.03, 38.21], [-9.63, -1.04, 35.17], [-6.77, -1.99, 35.1], [-6.55, -1.89, 31.96], [-9.65, -1.25, 31.74], [-3.78, -2.87, 47.2], [-2.8, -0.1, 47.25], [-8.66, 1.74, 44.26], [-3.78, -2.87, 44.24], [-3.78, -2.87, 41.23], [-8.67, 1.74, 41.23], [-8.67, 1.74, 38.21], [-3.78, -2.87, 38.21], [-3.75, -2.83, 35.2], [-8.7, 1.69, 35.19], [-8.59, 1.8, 32.04], [-3.7, -2.8, 32.33], [-7.69, 4.5, 47.2], [-10.62, -3.79, 47.25], [-8.66, -7.48, 44.26], [-7.69, 4.51, 44.24], [-7.69, 4.5, 41.23], [-8.67, -7.48, 41.23], [-8.67, -7.48, 38.21], [-7.69, 4.5, 38.21], [-7.7, 4.49, 35.27], [-8.6, -7.47, 35.19], [-8.8, -7.59, 32.15], [-7.74, 4.49, 32.48], [-5.73, -8.4, 47.2], [-4.76, -5.63, 47.25], [-10.62, -3.79, 44.26], [-5.74, -8.4, 44.24], [-5.74, -8.4, 41.23], [-10.63, -3.79, 41.23], [-10.63, -3.79, 38.21], [-5.74, -8.4, 38.21], [-5.72, -8.39, 35.29], [-10.64, -3.76, 35.07], [-10.7, -3.95, 31.86], [-5.76, -8.12, 31.32]], "relaxed_positions_A": [[-5.86, -2.78, 7.77], [-3.9, -4.13, 7.75], [-7.81, -5.53, 9.69], [-5.86, -1.38, 9.69], [-5.86, -2.76, 11.64], [-7.82, -4.15, 11.64], [-7.82, -5.53, 13.59], [-5.87, -1.38, 13.59], [-5.87, -2.77, 15.55], [-7.82, -4.15, 15.55], [-7.82, 0.0, 17.51], [-5.87, -1.38, 17.51], [-5.87, -2.77, 19.46], [-7.82, -4.15, 19.46], [-7.82, -5.53, 21.42], [-5.87, -1.38, 21.42], [-5.87, -2.77, 23.37], [-7.82, -4.15, 23.37], [-7.83, -5.51, 25.37], [-5.88, -1.38, 25.31], [-5.9, -2.84, 27.26], [-7.86, -4.19, 27.43], [-7.88, -5.78, 29.3], [-5.88, -0.97, 28.66], [-5.86, -1.89, 6.51], [-3.9, -5.01, 6.54], [-5.86, 2.75, 7.77], [-3.9, 1.4, 7.75], [-7.81, 0.0, 9.69], [-9.77, -6.91, 9.69], [-5.86, 2.77, 11.64], [-7.82, 1.38, 11.64], [-7.82, 0.0, 13.59], [-5.87, 4.15, 13.59], [-5.87, 2.77, 15.55], [-7.82, 1.38, 15.55], [-7.82, 5.53, 17.51], [-5.87, 4.15, 17.51], [-5.87, 2.77, 19.46], [-7.82, 1.38, 19.46], [-7.82, 0.0, 21.42], [-5.87, 4.15, 21.42], [-5.87, 2.77, 23.37], [-7.82, 1.38, 23.37], [-7.84, -0.02, 25.31], [-9.78, -6.87, 25.28], [-5.84, 2.86, 27.23], [-7.74, 1.41, 27.2], [-7.77, 0.28, 29.33], [-6.02, 3.91, 29.35], [-5.86, 3.64, 6.51], [-3.9, 0.52, 6.54], [-1.95, -2.78, 7.77], [-7.81, 1.4, 7.75], [-3.9, -5.53, 9.69], [-1.95, -1.38, 9.69], [-1.95, -2.76, 11.64], [-3.91, -4.15, 11.64], [-3.91, -5.53, 13.59], [-1.96, -1.38, 13.59], [-1.96, -2.77, 15.55], [-3.91, -4.15, 15.55], [-3.91, 0.0, 17.51], [-1.96, -1.38, 17.51], [-1.96, -2.77, 19.46], [-3.91, -4.15, 19.46], [-3.91, -5.53, 21.42], [-1.96, -1.38, 21.42], [-1.96, -2.77, 23.37], [-3.91, -4.15, 23.37], [-3.9, -5.57, 25.3], [-1.96, -1.38, 25.32], [-1.97, -2.87, 27.25], [-3.95, -4.21, 27.24], [-4.0, -5.32, 29.31], [-1.98, -1.0, 28.66], [-1.95, -1.89, 6.51], [-7.81, 0.52, 6.54], [-5.86, -8.31, 7.77], [-3.9, -9.66, 7.75], [-3.9, 0.0, 9.69], [-5.86, -6.91, 9.69], [-5.86, -8.29, 11.64], [-3.91, 1.38, 11.64], [-3.91, 0.0, 13.59], [-5.87, -6.91, 13.59], [-5.87, -8.3, 15.55], [-3.91, 1.38, 15.55], [-7.82, -5.53, 17.51], [-5.87, -6.91, 17.51], [-5.87, -8.3, 19.46], [-3.91, 1.38, 19.46], [-3.91, 0.0, 21.42], [-5.87, -6.91, 21.42], [-5.87, -8.3, 23.37], [-3.91, 1.38, 23.37], [-3.92, -0.0, 25.31], [-5.87, -6.91, 25.36], [-5.86, -8.32, 27.31], [-3.93, 1.44, 27.2], [-3.94, 0.22, 29.26], [-5.78, -7.0, 29.33], [-5.86, -7.42, 6.51], [-3.9, -10.54, 6.54], [-9.77, -2.78, 7.77], [-7.81, -4.13, 7.75], [-11.72, -5.53, 9.69], [-9.77, -1.38, 9.69], [-9.77, -2.76, 11.64], [-3.91, -9.68, 11.64], [0.0, 0.0, 13.59], [-9.78, -1.38, 13.59], [-9.78, -2.77, 15.55], [-3.91, -9.68, 15.55], [-3.91, -5.53, 17.51], [-9.78, -1.38, 17.51], [-9.78, -2.77, 19.46], [-3.91, -9.68, 19.46], [0.0, 0.0, 21.42], [-9.78, -1.38, 21.42], [-9.78, -2.77, 23.37], [-3.91, -9.68, 23.37], [-3.91, -11.04, 25.33], [-9.77, -1.44, 25.43], [-9.8, -2.78, 27.54], [-3.94, -9.72, 27.33], [-11.73, -5.53, 29.33], [-9.79, -1.04, 29.35], [-9.77, -1.89, 6.51], [-7.81, -5.01, 6.54], [-5.71, 0.84, 47.16], [-8.65, -7.45, 47.21], [-2.78, -0.08, 44.22], [-5.72, 0.85, 44.2], [-5.72, 0.84, 41.19], [-2.79, -0.08, 41.19], [-2.79, -0.08, 38.17], [-5.72, 0.84, 38.17], [-5.73, 0.83, 35.21], [-2.76, -0.02, 35.19], [-2.74, -0.06, 32.12], [-5.68, 0.82, 32.41], [-7.67, -4.69, 47.16], [-6.69, -1.92, 47.21], [-4.73, -5.61, 44.22], [-7.67, -4.68, 44.2], [-7.67, -4.69, 41.19], [-4.74, -5.61, 41.19], [-4.74, -5.61, 38.17], [-7.67, -4.69, 38.17], [-7.71, -4.69, 35.13], [-4.76, -5.62, 35.13], [-4.7, -5.45, 32.18], [-7.71, -4.71, 31.57], [-9.62, -1.0, 47.16], [-8.65, 1.76, 47.21], [-6.69, -1.92, 44.22], [-9.63, -1.0, 44.2], [-9.63, -1.0, 41.19], [-6.7, -1.92, 41.19], [-6.7, -1.92, 38.17], [-9.63, -1.0, 38.17], [-9.61, -1.02, 35.12], [-6.74, -1.97, 35.08], [-6.53, -1.86, 31.93], [-9.62, -1.2, 31.72], [-3.76, -2.85, 47.16], [-2.78, -0.08, 47.21], [-8.64, 1.76, 44.22], [-3.76, -2.84, 44.2], [-3.76, -2.85, 41.19], [-8.65, 1.76, 41.19], [-8.65, 1.76, 38.17], [-3.76, -2.85, 38.17], [-3.74, -2.81, 35.16], [-8.67, 1.72, 35.17], [-8.55, 1.82, 32.02], [-3.68, -2.77, 32.28], [-7.67, 4.53, 47.16], [-10.6, -3.77, 47.21], [-8.64, -7.45, 44.22], [-7.67, 4.53, 44.2], [-7.67, 4.53, 41.19], [-8.65, -7.45, 41.19], [-8.65, -7.45, 38.17], [-7.67, 4.53, 38.17], [-7.68, 4.51, 35.23], [-8.58, -7.44, 35.17], [-8.76, -7.55, 32.13], [-7.71, 4.53, 32.46], [-5.71, -8.38, 47.16], [-4.74, -5.61, 47.21], [-10.6, -3.77, 44.22], [-5.72, -8.37, 44.2], [-5.72, -8.38, 41.19], [-10.61, -3.77, 41.19], [-10.61, -3.77, 38.17], [-5.72, -8.38, 38.17], [-5.71, -8.37, 35.24], [-10.62, -3.74, 35.06], [-10.67, -3.91, 31.83], [-5.74, -8.12, 31.33]], "largest_force_eV_per_A": 0.055}, "notes_on_the_results": {"warnings": ["Alone, the slab of SiGe has states deep in its gap, as a face that isn't fully reconstructed does. Its bare levels, the dipole and the work may therefore be far from a real surface's, and so may the line-up where the crystals hardly bond."]}, "run_times": ["structure search with the learned potential PET-MAD and D3 (202 atoms): 395 s on 16 vCPUs (AMD EPYC).", "r²SCAN+rVV10 potentials and edges of a bulk crystal in our DFT code, 2 runs (2 atoms): 3 to 4 s each on 16 vCPUs (AMD EPYC).", "HSE06 band edges of a bulk crystal in our DFT code, 2 runs (2 atoms): 4 s each on 16 vCPUs (AMD EPYC).", "r²SCAN+rVV10 relaxation of a slab in our DFT code, 3 runs (72 to 202 atoms): 35 to 543 s each on 16 vCPUs (AMD EPYC).", "r²SCAN+rVV10 single point of a slab in our DFT code, 3 runs (72 to 202 atoms): 25 to 217 s each on 16 vCPUs (AMD EPYC)."]}